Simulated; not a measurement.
{"material": "P4/nmm SrTiN₂(001) on Pnma SrSnO₃(010)", "family": "junctions of semiconductors and insulators", "design": {"substrate": "SrSnO3", "film": "SrTiN2", "fit": 1}, "method": "One abrupt interface between two stoichiometric slabs in vacuum, at 0 K, with the film strained to the substrate. Indices are on the axes of each space group's standard setting. Each crystal was relaxed beforehand in r²SCAN+rVV10 in VASP. The learned potential PET-MAD ranked its faces and endings, and with D3 chose the arrangement, and but for magnetic metals and some other magnets set the film's thinning and inner displacements and each slab's far face, which DFT holds as they are. r²SCAN+rVV10 in our DFT code (PAW, 480 eV, dipole correction) relaxed up to 6 Å on each side of the interface, and the same atoms of each slab alone, for up to three pairs of endings. The values are those of the pair with the highest work of separation less the cost of its two cuts, which is the potential's less what the bare slabs gain in DFT. Band edges are those of the unstrained bulk crystals in HSE06, plus any spin–orbit shift from r²SCAN in VASP, lined up by the atoms' potentials in each slab's middle, and followed to the interface along any field there.", "check_against_measurements": {"summary": "The valence offsets were compared with published measurements on 103 pairs, whatever face was measured, and the conduction offsets on 40, many of them derived from measured gaps. They were 0.91 and 0.93 eV off (root mean square). Half of the valence offsets were within 0.38 eV, but 19 missed by over 1 eV, and the worst by 3.9 eV. Sorted afterwards, those with a face that is said to be made neutral by a partly filled plane, or with a warning of a field, did no better than predicting no change, and those with a gap of over 6 eV were about 1.2 eV off. The work and the dipole are unchecked. About a fifth of the library was added after this comparison: most of its magnets, ordered alloys and semimetals, every crystal of over 24 atoms, and those with Pr, Nd or a noble gas.", "properties": {"valence offset": {"bar": "missed, with a mean error in a change of 0.92 eV, against a bar of 0.35 and 1.76 for predicting no change", "least_change_taken_as_resolved": "0.95 eV"}, "conduction offset": {"bar": "missed, with a mean error in a change of 0.70 eV, against a bar of 0.35 and 1.42 for predicting no change", "least_change_taken_as_resolved": "0.95 eV"}}}, "warnings": ["Nothing tests how far the two crystals would react in time, or whether this interface could be grown. Other faces, endings or oxygen contents can give very different values."], "substrate": {"formula": "SrSnO3", "space_group": "Pnma", "lattice_lengths_A": [5.719, 8.081, 5.718], "face": "(010)", "cells_in_the_ending": 1, "outer_planes_before_relaxing": "Sn₂O₂, O₂ at 0.6 Å, Sr₂O₂ at 2.3 Å", "on_the_relaxed_bare_face": "each element's outermost atom lies at a depth of 0.0 Å for O, 0.3 Å for Sn and 2.2 Å for Sr", "hse06_gap_eV": 3.57, "r2scan_rvv10_gap_without_spin_orbit_coupling_eV": 2.65, "spin_orbit_coupling_included": true, "bare_ionisation_energy_eV": 7.12, "bare_electron_affinity_eV": 3.54}, "film": {"formula": "SrTiN2", "space_group": "P4/nmm", "lattice_lengths_A": [3.877, 3.877, 7.692], "face": "(001)", "cells_in_the_ending": 1, "outer_planes_before_relaxing": "SrN, Ti at 1.9 Å, N₂ at 2.6 Å", "on_the_relaxed_bare_face": "each element's outermost atom lies at a depth of 0.0 Å for Sr, 0.1 Å for N and 1.8 Å for Ti", "note": "The lattice lengths are the unstrained crystal's, and the bare levels the strained film's.", "hse06_gap_eV": 1.92, "r2scan_rvv10_gap_without_spin_orbit_coupling_eV": 1.15, "spin_orbit_coupling_included": true, "bare_ionisation_energy_eV": 3.57, "bare_electron_affinity_eV": 1.66}, "fit": "2 cells of SrTiN₂(001) on 1 of SrSnO₃(010), with [1-10] along [001], in 32.7 Å² and 98 atoms; the film is strained by +4.3% and +4.3% in the plane and −2.7% along its normal", "values": {"valence_offset_eV": 1.82, "conduction_offset_eV": 0.17, "work_of_separation_J_per_m2": 3.36, "shortest_distance_across_A": 2.13, "interface_dipole_eV": -1.72, "alignment": "staggered (type II), with the lower conduction edge in SrSnO₃ and the higher valence edge in SrTiN₂"}, "standard_errors": {}, "definitions": {"valence_offset_eV": "The film's valence edge less the substrate's.", "conduction_offset_eV": "The film's conduction edge less the substrate's.", "work_of_separation_J_per_m2": "The energy to part the interface into two relaxed slabs, with the film still strained.", "shortest_distance_across_A": "The shortest distance between an atom of the substrate and one of the film.", "interface_dipole_eV": "How far joining raises the film's levels against the substrate's, from where a common vacuum level puts them."}, "search": ["the learned potential PET-MAD, with D3's dispersion, relaxed 32 placings of 2 pairs of endings, and has a work of separation of 3.48 J/m² for this one", "SrSnO₃ ends, before relaxing and in one cell of its face, in Sn₂O₂, O₂ at 0.6 Å, Sr₂O₂ at 2.3 Å", "SrTiN₂ ends, before relaxing and in one cell of its face, in SrN, Ti at 1.9 Å, N₂ at 2.6 Å"], "other_endings": ["in the same DFT with SrSnO₃ ending in Sr₂O₂, Sn₂O₂ at 1.9 Å, O₂ at 2.3 Å, which ranks 1.49 J/m² behind: valence offset +2.16 eV, conduction offset +0.51 eV, dipole +0.39 eV and work of separation 1.88 J/m², with a bare ionisation energy of 5.35 eV for SrSnO₃ and Sr–O nearest across (its joined cell's furthest atom, of Sr, moved 0.19 Å)"], "bonding": "shortest distance across 2.13 Å (N–Sn, the film's atom first); contacts within 1.17 times their covalent radii and 0.7 Å of both atoms' shortest: N–Sn 6.1 per nm² at 2.13 Å, Sr–O 18.3 per nm² at 2.46–2.90 Å", "structure": {"cell_A": [[5.718, 0.0, 0.0], [0.0, 5.719, 0.0], [0.0, 0.0, 53.76]], "symbols": "Sr Sr O O O O Sn Sn O O Sr Sr O O O O Sn Sn O O Sr Sr O O O O Sn Sn O O Sr Sr O O O O Sn Sn O O Sr Sr O O O O Sn Sn O O Sr N Ti N N Ti N Sr Sr N Ti N N Ti N Sr Sr N Ti N N Ti N Sr Sr N Ti N N Ti N Sr Sr N Ti N N Ti N Sr Sr N Ti N N Ti N Sr", "substrate_atoms": 50, "positions_from_the_learned_potential_A": [[2.77, 5.52, 6.96], [0.09, 2.67, 6.96], [2.56, 2.95, 6.78], [0.3, 0.09, 6.78], [4.04, 1.17, 8.58], [4.54, 4.03, 8.58], [2.87, 2.85, 8.8], [5.71, 5.71, 8.8], [1.67, 4.52, 9.07], [1.19, 1.66, 9.08], [2.84, 0.16, 10.85], [0.02, 3.02, 10.85], [3.23, 2.78, 10.83], [5.35, 5.64, 10.83], [1.24, 1.62, 12.57], [1.62, 4.47, 12.57], [0.0, 0.0, 12.85], [2.86, 2.86, 12.85], [4.48, 4.1, 13.13], [4.1, 1.24, 13.13], [2.89, 5.57, 14.87], [5.69, 2.71, 14.87], [2.48, 2.93, 14.87], [0.38, 0.07, 14.87], [4.1, 1.24, 16.61], [4.48, 4.1, 16.61], [2.86, 2.86, 16.89], [0.0, 0.0, 16.89], [1.62, 4.47, 17.17], [1.24, 1.62, 17.17], [2.83, 0.15, 18.91], [0.03, 3.01, 18.91], [3.24, 2.79, 18.91], [5.34, 5.65, 18.91], [1.23, 1.63, 20.69], [1.63, 4.49, 20.69], [5.71, 0.0, 20.92], [2.87, 2.86, 20.92], [4.48, 4.1, 21.2], [4.1, 1.24, 21.2], [2.86, 5.58, 22.91], [0.0, 2.73, 22.91], [2.54, 2.92, 22.95], [0.32, 0.07, 22.95], [4.05, 1.18, 24.8], [4.53, 4.04, 24.8], [2.85, 2.86, 24.97], [0.01, 5.71, 24.97], [1.65, 4.51, 25.13], [1.21, 1.65, 25.13], [2.87, 2.88, 46.98], [0.0, 2.87, 46.9], [0.0, 2.88, 45.1], [1.43, 4.3, 44.47], [1.43, 1.44, 44.47], [2.86, 2.88, 43.84], [2.86, 2.87, 42.03], [0.0, 2.88, 41.97], [2.86, 2.88, 39.48], [0.0, 2.87, 39.43], [0.0, 2.88, 37.62], [1.43, 4.3, 36.99], [1.43, 1.45, 36.99], [2.86, 2.87, 36.35], [2.86, 2.87, 34.54], [0.0, 2.88, 34.49], [2.86, 2.88, 32.0], [0.0, 2.87, 31.94], [0.0, 2.88, 30.13], [1.43, 4.31, 29.49], [1.43, 1.44, 29.49], [2.88, 2.88, 28.89], [2.98, 2.86, 27.11], [0.01, 2.93, 26.84], [0.01, 0.02, 46.98], [2.86, 0.01, 46.9], [2.86, 0.02, 45.1], [4.29, 1.44, 44.47], [4.29, 4.3, 44.47], [0.0, 0.02, 43.84], [0.0, 0.01, 42.03], [2.86, 0.02, 41.97], [0.0, 0.02, 39.48], [2.86, 0.01, 39.43], [2.86, 0.02, 37.62], [4.29, 1.44, 36.99], [4.29, 4.3, 36.99], [0.0, 0.02, 36.35], [0.0, 0.01, 34.54], [2.86, 0.02, 34.49], [0.0, 0.02, 32.0], [2.86, 0.01, 31.94], [2.86, 0.02, 30.13], [4.29, 1.45, 29.57], [4.29, 4.31, 29.57], [5.7, 0.02, 28.89], [5.6, 0.0, 27.11], [2.85, 0.07, 26.84]], "relaxed_positions_A": [[2.77, 5.52, 6.96], [0.09, 2.67, 6.96], [2.56, 2.95, 6.78], [0.3, 0.09, 6.78], [4.04, 1.17, 8.58], [4.54, 4.03, 8.58], [2.87, 2.85, 8.8], [5.71, 5.71, 8.8], [1.67, 4.52, 9.07], [1.19, 1.66, 9.08], [2.84, 0.16, 10.85], [0.02, 3.02, 10.85], [3.23, 2.78, 10.83], [5.35, 5.64, 10.83], [1.24, 1.62, 12.57], [1.62, 4.47, 12.57], [0.0, 0.0, 12.85], [2.86, 2.86, 12.85], [4.48, 4.1, 13.13], [4.1, 1.24, 13.13], [2.89, 5.57, 14.87], [5.69, 2.71, 14.87], [2.48, 2.93, 14.87], [0.38, 0.07, 14.87], [4.1, 1.24, 16.61], [4.48, 4.1, 16.61], [2.86, 2.86, 16.89], [0.0, 0.0, 16.89], [1.62, 4.47, 17.17], [1.24, 1.62, 17.17], [2.83, 0.15, 18.91], [0.03, 3.01, 18.91], [3.24, 2.79, 18.91], [5.34, 5.65, 18.91], [1.24, 1.62, 20.66], [1.62, 4.48, 20.66], [5.71, 0.0, 20.92], [2.87, 2.86, 20.92], [4.49, 4.09, 21.19], [4.09, 1.23, 21.19], [2.86, 5.58, 22.93], [-0.0, 2.72, 22.93], [2.55, 2.92, 22.94], [0.31, 0.07, 22.94], [4.05, 1.19, 24.78], [4.53, 4.04, 24.78], [2.85, 2.86, 24.98], [0.01, 5.72, 24.98], [1.67, 4.53, 25.1], [1.19, 1.67, 25.1], [2.87, 2.88, 46.99], [0.0, 2.87, 46.9], [0.0, 2.87, 45.11], [1.43, 4.3, 44.48], [1.43, 1.44, 44.48], [2.86, 2.87, 43.85], [2.86, 2.87, 42.04], [-0.0, 2.88, 41.98], [2.86, 2.88, 39.49], [0.0, 2.87, 39.44], [-0.0, 2.87, 37.63], [1.43, 4.3, 37.0], [1.43, 1.44, 37.0], [2.86, 2.87, 36.36], [2.86, 2.87, 34.55], [-0.0, 2.88, 34.5], [2.86, 2.88, 32.01], [0.0, 2.87, 31.95], [-0.0, 2.87, 30.15], [1.43, 4.3, 29.5], [1.43, 1.44, 29.5], [2.88, 2.88, 28.89], [2.97, 2.86, 27.1], [0.01, 2.93, 26.86], [0.01, 0.02, 46.99], [2.86, 0.01, 46.9], [2.86, 0.01, 45.11], [4.29, 1.44, 44.48], [4.29, 4.3, 44.48], [0.0, 0.01, 43.85], [0.0, 0.01, 42.04], [2.86, 0.02, 41.98], [-0.0, 0.02, 39.49], [2.86, 0.01, 39.44], [2.86, 0.01, 37.63], [4.29, 1.44, 37.0], [4.29, 4.3, 37.0], [-0.0, 0.01, 36.36], [0.0, 0.01, 34.55], [2.86, 0.02, 34.5], [-0.0, 0.02, 32.01], [2.86, 0.01, 31.95], [2.86, 0.01, 30.15], [4.29, 1.44, 29.57], [4.29, 4.3, 29.57], [5.7, 0.02, 28.89], [5.6, -0.0, 27.1], [2.85, 0.07, 26.86]], "largest_force_eV_per_A": 0.035}, "run_times": ["structure search with the learned potential PET-MAD and D3 (98 atoms): 174 s on 16 vCPUs (AMD EPYC).", "r²SCAN+rVV10 potentials and edges of a bulk crystal in our DFT code, 2 runs (8 to 20 atoms): 14 to 15 s each on 16 vCPUs (AMD EPYC).", "HSE06 band edges of a bulk crystal in our DFT code (20 atoms): 12 s on 60 vCPUs (AMD EPYC).", "HSE06 band edges of a bulk crystal in our DFT code (8 atoms): 4 s on 16 vCPUs (AMD EPYC).", "r²SCAN+rVV10 relaxation of a slab in our DFT code, 5 runs (48 to 98 atoms): 40 to 315 s each on 16 vCPUs (AMD EPYC).", "r²SCAN+rVV10 single point of a slab in our DFT code, 5 runs (48 to 98 atoms): 21 to 125 s each on 16 vCPUs (AMD EPYC, Intel Xeon)."]}